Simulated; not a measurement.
{"film": "amorphous InGaZnO₄ of low density (5.53 g/cm³)", "defect": "two H in an oxygen vacancy", "series": "Pairs of H in oxygen vacancies in amorphous InGaZnO₄ of low density (5.53 g/cm³), from site to site", "method": "Plane-wave PAW DFT in our DFT code, at the one k-point (¼, ¼, ¼) and at the film's own fixed lattice. r²SCAN found the structures, with the middle of a smooth cutoff at 330 eV in the searches and then at 540 eV. HSE06, DD-PBE0 and HISS are single points at those structures, at 510 eV. DD-PBE0 has 1/ε∞ = 0.292 of exact exchange, by the film's calculated ε∞, and HISS is a double range-separated hybrid. An even number of electrons was relaxed without spin, and then tested for a lower magnetic state in r²SCAN, but in the hybrids only at saddles with a narrow gap. \"HSE06, relaxed\" is no single point, but has each structure converged again in HSE06. At each charge DFT relaxed starting structures about the site, and for a full shell that stayed there a learned potential proposed more. The lowest form at the site was taken, which needn't be the lowest in the cell. Where hops were searched, it then settled, step by step, into any lower minimum that it reaches with its electrons kept, either over less than 0.2 eV or, if that minimum is no hop away, by a way no higher than its lowest hop. Values are for the settled form unless they say otherwise. At charge 0 only forms with both H on metals were searched, and others may lie lower. At +2, which was searched less widely, the pair is H₂, or one H on metal with a hydroxyl near it. A hop moves an O or H by over 1.5 Å to another site, or changes what an H is bonded to. It keeps any trapped electrons at every minimum and saddle on its way, and in r²SCAN has a barrier back of at least 0.15 eV. Its barrier is r²SCAN's highest saddle over the start, with no zero-point energy or correction for images. Where it has several, those within 0.1 eV of that one were tested too, and some lower ones, as where its prefactor is large. Its rate adds the waiting time over any of them that lengthens the wait by a quarter or more in some method. An untested one may still be the slowest. A rate is along that one way, and counts no time in any minimum but the start. A hop's end may fall further. A single hop may be undone, so these aren't the activation energies of diffusion. Climbing-image nudged elastic bands (NEBs) ran towards the likeliest neighbouring minima. A saddle was sought at each hump, and any that converged was relaxed down both sides, until saddles, or NEBs with no hump, joined the two ends, or a few rounds had run. The lowest hops found are given, with each sort of end in turn. Rates are from harmonic transition-state theory with quantum modes and no thermal expansion, times Skodje and Truhlar's tunnelling factor for a parabolic barrier. A prefactor is one saddle's rate divided by exp(−barrier/kT), so it includes the zero-point energy, which the barrier leaves out. Every method's rate has r²SCAN's prefactor, in which any other mode within 15 cm⁻¹ of zero counts as 15. The modes are the whole cell's, at the lower cutoff. Structures and charges are r²SCAN's. In, Ga and Zn count as bonded to O within 2.65, 2.35 and 2.5 Å, and to H within 2.45, 2.2 and 2.25. A bond to O is broken or made if it passes that by 0.15 Å on both sides. Coordinates are in Å from the O, the vacant site, the H or the middle of two H.", "film's_making": "The film is modelled by 8 cubic, periodic and stoichiometric cells of 168 atoms, with no surface and no hydrogen of their own. A learned potential cooled each from a melt, at 10 K/ps from 1,900 to 700 K, in a swollen box that it then released, which left it less dense, with wider voids. r²SCAN relaxed the cells to zero pressure, though a cube keeps a shear stress of about 1 GPa, and aged them: it put a vacancy (neutral, and +2) or a proton at each O, or a hydride beside each metal atom, relaxed, undid that and relaxed again, and kept any form that was over 0.04 eV lower with no O–O or metal–metal bond. A wider search can still find lower ones. A sputtered or ALD film isn't made so, and its structure may differ.", "known_errors": "At 34 sites r²SCAN's search was repeated with twice the effort and another seed. Of their 50 lowest barriers, 37 stayed within 0.05 eV. The rest moved by a median of 24%, and three several-fold, mostly as the defect began in another form. At the full cutoff and with opposite finite differences, 12 hops' r²SCAN prefactors moved by 0.08 of a decade (root mean square; 20%), but the harmonic approximation itself wasn't tested. Converged again in cells eight times as large, in r²SCAN at the lower cutoff, 61 barriers moved by 0.10 eV (root mean square; 12% of their mean), and most where the defect rearranges the film widely. Nine more had saddles whose filled level lay over r²SCAN's conduction edge or within 0.3 eV of it, and at least four of those ionised. Even with their electrons kept at the defect, the nine fell by 25% on average (17% in HSE06 at those structures), and two by over 75%. At the same structures, 31 r²SCAN barriers differed in VASP by 0.05 eV (root mean square; 6%). Against the RPA at the same structures, 36 barriers of defects with H were on average 12% lower in r²SCAN, and 7 to 8% in HSE06 and DD-PBE0, while HISS's scattered by 12%. For 24 of bare vacancies, the root mean square difference was 5% in HSE06 and DD-PBE0, 10% in r²SCAN and 14% in HISS.", "lab_check": "We found no measured barrier or rate that is known to be this defect's, so these values are unchecked. Models of films' anneals and transistors' drift that were built on like calculations have missed their tests against measurements.", "cell": {"atoms": "In24 Ga24 Zn24 O96", "side_Å": 13.11, "film's_density_g/cm³": 5.53}, "site": "cell 1, site 111 (InGa2), an O that was chosen at random, apart from its cell's others", "charges": [{"charge": "0", "start": {"vacant_O_site_in_the_perfect_film": {"its_metals_(and_how_many_O_each_has)": "Ga at 1.81 Å (4 O), Ga at 1.90 Å (4 O), In at 2.14 Å (6 O)", "Bader_charge_e": -1.31, "electron's_potential_energy_over_the_mean_at_O_eV": 0.33}, "hydrogen_is": "two H on metals", "hydrogen": [{"nearest_O_Å": 2.656, "its_metals": "Ga at 1.58 Å (3 O), In at 2.28 Å (5 O)", "other_H_Å": 4.704, "Bader_charge_e": -0.44}, {"nearest_O_Å": 2.778, "its_metals": "Ga at 1.65 Å (3 O), Zn at 1.76 Å (3 O)", "other_H_Å": 4.704, "Bader_charge_e": -0.44}]}, "search": "61 relaxations at neighbouring places, 25 NEBs and 37 saddles", "ionising": "It can give electrons to the conduction band, as it becomes one H on metal and a hydroxyl. In r²SCAN the lowest such way found has its top 2.23 eV over the start. That is only an upper bound, and has no rate, since the band lies well over its true edge at this k-point.", "hops": [{"hop": "H moves among the metals", "saddles_on_the_way": 1, "H_moves_Å": [0.2, 2.04], "film's_change": {"furthest_move": "O by 1.32 Å", "move_over_0.5_Å": "3 O and 1 Zn", "bonds_broken": "1 In–O and 2 Zn–O", "bonds_made": "1 In–O, 1 Ga–O and 2 Zn–O"}, "saddle": {"its_unstable_mode_moves_most": "H", "hydrogen": [{"nearest_O_Å": 2.63, "its_metals": "Ga at 1.61 Å (3 O), In at 2.12 Å (5 O)", "other_H_Å": 5.629, "Bader_charge_e": -0.45}, {"nearest_O_Å": 2.475, "its_metals": "Zn at 1.61 Å (4 O)", "other_H_Å": 5.629, "Bader_charge_e": -0.4}], "atoms_within_3.5_Å_of_the_moving_H_xyz": "H 0.00 0.00 0.00; Zn 1.54 0.45 0.07; Zn 0.43 -0.78 2.23; O 0.78 1.14 2.06; Zn -0.86 2.14 1.64; O 2.07 0.47 -1.91; O 2.58 -1.26 0.16; O -1.75 2.38 -0.10; O -1.44 -1.28 2.29; O -1.10 -3.30 -0.05", "imaginary_wavenumber_cm⁻¹": 169}, "end": {"hydrogen_is": "two H on metals", "hydrogen": [{"nearest_O_Å": 2.637, "its_metals": "Ga at 1.60 Å (3 O), In at 2.16 Å (5 O)", "other_H_Å": 5.95, "Bader_charge_e": -0.45}, {"nearest_O_Å": 2.509, "its_metals": "Zn at 1.64 Å (3 O), Zn at 1.87 Å (4 O)", "other_H_Å": 5.95, "Bader_charge_e": -0.41}]}, "end_over_the_start_eV": {"r²SCAN": 0.72, "HSE06": 0.7, "DD-PBE0": 0.72, "HISS": 0.77, "HSE06, relaxed": 0.67}, "barrier_eV": {"r²SCAN": 0.96, "HSE06": 1.01, "DD-PBE0": 1.04, "HISS": 1.16, "HSE06, relaxed": 1.0}, "barrier's_range_across_methods": {"eV": 0.2, "percent_of_their_mean": 19}, "zero-point_change_eV": -0.05, "rates": {"100 °C": {"prefactor_THz": 55.0, "log10_of_the_rate_per_second": {"r²SCAN": 0.8, "HSE06": 0.1, "DD-PBE0": -0.3, "HISS": -1.9, "HSE06, relaxed": 0.2}, "range_in_decades": 2.6, "H's_rate_over_D's": 1.4}, "250 °C": {"prefactor_THz": 44.0, "log10_of_the_rate_per_second": {"r²SCAN": 4.4, "HSE06": 3.9, "DD-PBE0": 3.6, "HISS": 2.5, "HSE06, relaxed": 4.0}, "range_in_decades": 1.9, "H's_rate_over_D's": 1.3}, "400 °C": {"prefactor_THz": 39.0, "log10_of_the_rate_per_second": {"r²SCAN": 6.4, "HSE06": 6.1, "DD-PBE0": 5.8, "HISS": 4.9, "HSE06, relaxed": 6.1}, "range_in_decades": 1.5, "H's_rate_over_D's": 1.2}}}, {"hop": "from two H on metals to H₂", "saddles_on_the_way": 2, "H_moves_Å": [2.96, 1.54], "film's_change": {"furthest_move": "O by 1.43 Å", "move_over_0.5_Å": "3 O and 1 In", "bonds_broken": "1 In–O and 1 Zn–O", "bonds_made": "1 In–O, 1 Ga–O and 1 Zn–O"}, "saddle": {"its_unstable_mode_moves_most": "H", "hydrogen": [{"nearest_O_Å": 2.428, "its_metals": "Ga at 1.80 Å (3 O), In at 2.18 Å (5 O)", "other_H_Å": 1.254, "Bader_charge_e": -0.2}, {"nearest_O_Å": 2.595, "its_metals": "Zn at 1.81 Å (4 O)", "other_H_Å": 1.254, "Bader_charge_e": -0.36}], "atoms_within_3.5_Å_of_the_moving_H_xyz": "H 0.00 0.00 0.00; H -0.95 -0.81 -0.07; Ga 1.63 -0.28 0.71; In 0.60 1.31 -1.63; O 1.39 -1.99 -0.07; O -1.48 1.57 -1.40; O 0.89 -0.44 2.45; Zn -0.62 -2.59 0.03; O 0.22 -0.47 -2.88; Ga 1.46 -1.71 -1.94; O 2.48 0.02 -1.92; O -1.10 2.75 1.61; Ga -0.19 -1.88 2.86; O -1.64 -2.43 1.84; O -0.37 -2.83 -1.97", "imaginary_wavenumber_cm⁻¹": 1256}, "end": {"hydrogen_is": "H₂", "hydrogen": [{"nearest_O_Å": 2.248, "other_H_Å": 0.75, "Bader_charge_e": 0.04}, {"nearest_O_Å": 2.376, "its_metals": "Zn at 2.25 Å (4 O)", "other_H_Å": 0.75, "Bader_charge_e": -0.07}], "trapped_electrons": {"of_the_highest_filled_level": "Ga with 3 O has 22% (and gains 0.68 e), In with 4 O has 16% (and gains 0.51 e)", "closest_of_those_metals": "Ga–In at 2.67 Å, against 3.40 in the perfect film"}}, "end_over_the_start_eV": {"r²SCAN": 0.52, "HSE06": 0.52, "DD-PBE0": 0.59, "HISS": 0.74, "HSE06, relaxed": 0.49}, "barrier_eV": {"r²SCAN": 1.82, "HSE06": 1.93, "DD-PBE0": 2.03, "HISS": 2.28, "HSE06, relaxed": 1.92}, "barrier's_range_across_methods": {"eV": 0.45, "percent_of_their_mean": 23}, "zero-point_change_eV": -0.13, "rates": {"100 °C": {"prefactor_THz": 2900.0, "log10_of_the_rate_per_second": {"r²SCAN": -9.2, "HSE06": -10.6, "DD-PBE0": -11.9, "HISS": -15.3, "HSE06, relaxed": -10.5}, "range_in_decades": 6.1, "H's_rate_over_D's": 5.5}, "250 °C": {"prefactor_THz": 610.0, "log10_of_the_rate_per_second": {"r²SCAN": -2.8, "HSE06": -3.8, "DD-PBE0": -4.7, "HISS": -7.2, "HSE06, relaxed": -3.7}, "range_in_decades": 4.4, "H's_rate_over_D's": 2.7}, "400 °C": {"prefactor_THz": 320.0, "log10_of_the_rate_per_second": {"r²SCAN": 0.9, "HSE06": 0.1, "DD-PBE0": -0.7, "HISS": -2.5, "HSE06, relaxed": 0.1}, "range_in_decades": 3.4, "H's_rate_over_D's": 2.1}}}, {"hop": "from two H on metals to one H on metal and a hydroxyl", "saddles_on_the_way": 1, "H_moves_Å": [2.45, 0.14], "film's_change": {"furthest_move": "Ga by 0.63 Å", "move_over_0.5_Å": "1 Ga"}, "saddle": {"its_unstable_mode_moves_most": "H", "hydrogen": [{"nearest_O_Å": 1.465, "its_metals": "Ga at 1.60 Å (3 O), Zn at 2.23 Å (4 O)", "other_H_Å": 5.835, "Bader_charge_e": 0.04}, {"nearest_O_Å": 2.759, "its_metals": "Ga at 1.65 Å (3 O), Zn at 1.75 Å (3 O)", "other_H_Å": 5.835, "Bader_charge_e": -0.44}], "atoms_within_3.5_Å_of_the_moving_H_xyz": "H 0.00 0.00 0.00; O 0.94 -1.12 0.05; Ga -1.19 -1.06 -0.09; Zn 1.40 -0.31 -1.70; O 1.53 1.46 -0.81; O 0.52 0.22 2.42; Ga -0.02 2.51 -0.71; In 2.30 -0.27 1.42; O -0.29 -0.62 -2.65; O -1.74 -1.47 1.66; O -0.74 2.84 0.98; O -1.68 -2.60 -1.00; Ga -0.61 -1.00 3.06; O -1.29 2.30 -2.00; In -2.06 0.46 -2.65", "imaginary_wavenumber_cm⁻¹": 1340}, "end": {"hydrogen_is": "one H on metal and a hydroxyl", "hydrogen": [{"nearest_O_Å": 0.982, "next_O_Å": 1.64, "between_those_O_Å": 2.61, "nearest_O's_metals": "Ga at 1.98 Å (3 O), Zn at 2.02 Å (4 O)", "other_H_Å": 6.273, "Bader_charge_e": 0.58}, {"nearest_O_Å": 2.731, "its_metals": "Ga at 1.68 Å (4 O), Zn at 1.74 Å (3 O)", "other_H_Å": 6.273, "Bader_charge_e": -0.44}], "trapped_electrons": {"of_the_highest_filled_level": "Ga with 3 O has 29% (and gains 0.88 e), In with 5 O has 10% (and gains 0.25 e)", "closest_of_those_metals": "Ga–In at 2.65 Å, against 3.40 in the perfect film"}}, "end_over_the_start_eV": {"r²SCAN": 0.97, "HSE06": 0.95, "DD-PBE0": 1.03, "HISS": 1.24, "HSE06, relaxed": 0.95}, "barrier_eV": {"r²SCAN": 2.41, "HSE06": 2.53, "DD-PBE0": 2.61, "HISS": 2.83, "HSE06, relaxed": 2.53}, "barrier's_range_across_methods": {"eV": 0.41, "percent_of_their_mean": 16}, "zero-point_change_eV": -0.06, "rates": {"100 °C": {"prefactor_THz": 1600.0, "log10_of_the_rate_per_second": {"r²SCAN": -17.4, "HSE06": -19.0, "DD-PBE0": -20.1, "HISS": -23.0, "HSE06, relaxed": -18.9}, "range_in_decades": 5.6, "H's_rate_over_D's": 4.0}, "250 °C": {"prefactor_THz": 500.0, "log10_of_the_rate_per_second": {"r²SCAN": -8.6, "HSE06": -9.7, "DD-PBE0": -10.5, "HISS": -12.6, "HSE06, relaxed": -9.6}, "range_in_decades": 4.0, "H's_rate_over_D's": 2.1}, "400 °C": {"prefactor_THz": 340.0, "log10_of_the_rate_per_second": {"r²SCAN": -3.5, "HSE06": -4.4, "DD-PBE0": -5.0, "HISS": -6.6, "HSE06, relaxed": -4.4}, "range_in_decades": 3.1, "H's_rate_over_D's": 1.7}}}]}], "note_on_the_runs": "A run of rough relaxations has up to four, with the time of all and the steps of the longest.", "run_times": ["rough r²SCAN relaxations of a search, in our DFT code, 16 runs (169 atoms): 272 to 662 s each on 8 vCPUs (AMD EPYC).", "rough r²SCAN bands, with their saddles and descents, in our DFT code, 25 runs (169 atoms): 370 to 3,544 s each on 8 vCPUs (AMD EPYC).", "r²SCAN saddle search and single point, in our DFT code, 4 runs (169 atoms): 283 to 537 s each on 8 vCPUs (AMD EPYC).", "single points in HSE06, DD-PBE0, HISS, with the search for lower states, in our DFT code, 6 runs (169 atoms): 46 to 126 s each on one H200.", "HSE06 saddle search and single point, in our DFT code, 3 runs (169 atoms): 27 to 36 s each on one H200.", "r²SCAN relaxation and single point, in our DFT code, 3 runs (169 atoms): 209 to 231 s each on 8 vCPUs (AMD EPYC).", "HSE06 relaxation and single point, in our DFT code, 3 runs (169 atoms): 22 to 29 s each on one H200.", "the whole cell's rough r²SCAN force constants, by finite differences, in our DFT code, 4 runs (169 atoms): 180 to 200 s each on one H200."]}